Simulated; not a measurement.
{"film": "amorphous Sn–Zn oxide (Sn:Zn = 2:1)", "defect": "an oxygen vacancy", "series": "Oxygen vacancies in amorphous Sn–Zn oxide (Sn:Zn = 2:1), from site to site", "method": "Plane-wave PAW DFT in our DFT code, at the one k-point (¼, ¼, ¼) and at the film's own fixed lattice. r²SCAN found the structures, with the middle of a smooth cutoff at 330 eV in the searches and then at 540 eV. HSE06, DD-PBE0 and HISS are single points at those structures, at 510 eV. DD-PBE0 has 1/ε∞ = 0.261 of exact exchange, by the film's calculated ε∞, and HISS is a double range-separated hybrid. An even number of electrons was relaxed without spin, and then tested for a lower magnetic state in r²SCAN, but in the hybrids only at saddles with a narrow gap. \"HSE06, relaxed\" is no single point, but has each structure converged again in HSE06. At each charge DFT relaxed starting structures about the site, and for a full shell that stayed there a learned potential proposed more. The lowest form at the site was taken, which needn't be the lowest in the cell. Where hops were searched, it then settled, step by step, into any lower minimum that it reaches with its electrons kept, either over less than 0.2 eV or, if that minimum is no hop away, by a way no higher than its lowest hop. Values are for the settled form unless they say otherwise. A vacancy lies at that O site of the perfect film which is left over when all O are matched to those by the least movement, so it can move while trapped electrons stay on some of the same metals. An ionised one often settles at another site, and its main level then includes that move. Annealing, which wasn't done, would let an ionised one find lower sites and the glass close up further about it, and so raise its levels. Where no other start held two electrons, some moved metals or an O by 1 to 3 Å to make room for them, and how fast such a form arises is unknown. A hop moves an O or H by over 1.5 Å to another site, or changes what an H is bonded to. It keeps any trapped electrons at every minimum and saddle on its way, and in r²SCAN has a barrier back of at least 0.15 eV. Its barrier is r²SCAN's highest saddle over the start, with no zero-point energy or correction for images. Where it has several, those within 0.1 eV of that one were tested too, and some lower ones, as where its prefactor is large. Its rate adds the waiting time over any of them that lengthens the wait by a quarter or more in some method. An untested one may still be the slowest. A rate is along that one way, and counts no time in any minimum but the start. A hop's end may fall further. A single hop may be undone, so these aren't the activation energies of diffusion. Climbing-image nudged elastic bands (NEBs) ran towards the likeliest neighbouring minima. A saddle was sought at each hump, and any that converged was relaxed down both sides, until saddles, or NEBs with no hump, joined the two ends, or a few rounds had run. The lowest hops found are given, with each sort of end in turn. Rates are from harmonic transition-state theory with quantum modes and no thermal expansion, times Skodje and Truhlar's tunnelling factor for a parabolic barrier. A prefactor is one saddle's rate divided by exp(−barrier/kT), so it includes the zero-point energy, which the barrier leaves out. Every method's rate has r²SCAN's prefactor, in which any other mode within 15 cm⁻¹ of zero counts as 15. The modes are the whole cell's, at the lower cutoff. Structures and charges are r²SCAN's. A metal counts as bonded to O and to H within 2.6 and 2.35 Å for Sn and 2.5 and 2.25 Å for Zn. A bond to O is broken or made if it passes that by 0.15 Å on both sides. Coordinates are in Å from the O, the vacant site, the H or the middle of two H.", "film's_making": "The film is modelled by 6 cubic and periodic cells of 152 atoms, with no surface and no hydrogen of their own. They're fully oxidised (Sn at +4, Zn at +2), so no cation dopes them, and they have no carriers. A learned potential cooled each from a melt, at 30 K/ps from 1,900 to 700 K, at no pressure. Its cations began mixed at random, and cells so small can't show whether they would separate. r²SCAN relaxed the cells to zero pressure, though a cube keeps a shear stress, mostly of 1 to 2 GPa, and aged them: it put a vacancy (neutral, and +2) or a proton at each O, or a hydride beside each metal atom, relaxed, undid that and relaxed again, and kept forms that were over 0.04 eV lower with no O–O or metal–metal bond. A wider search can still find lower ones. A sputtered or ALD film isn't made so, and its structure may differ.", "known_errors": "A random sample of defects was repeated, across some tens of amorphous oxides of In or Sn with various other cations. At the same structures, 55 r²SCAN barriers differed in VASP by 0.04 eV (root mean square; 5% of their mean). Against the RPA at the same structures, 227 barriers differed by 14% of their mean in r²SCAN, 8% in HSE06, 7% in DD-PBE0 and 18% in HISS (root mean squares). On average r²SCAN's were 7% lower, and HISS's 7% higher. The following tests are of the same methods in amorphous In–Ga–Zn oxides, and not in this film. At 34 sites r²SCAN's search was repeated with twice the effort and another seed. Of their 50 lowest barriers, 37 stayed within 0.05 eV. The rest moved by a median of 24%, and three several-fold, mostly as the defect began in another form. At the full cutoff and with opposite finite differences, 12 hops' r²SCAN prefactors moved by 0.08 of a decade (root mean square; 20%), but the harmonic approximation itself wasn't tested. Converged again in cells eight times as large, in r²SCAN at the lower cutoff, 61 barriers moved by 0.10 eV (root mean square; 12% of their mean), and most where the defect rearranges the film widely. Nine more had saddles whose filled level lay over r²SCAN's conduction edge or within 0.3 eV of it, and at least four of those ionised. Even with their electrons kept at the defect, the nine fell by 25% on average (17% in HSE06 at those structures), and two by over 75%. ", "lab_check": "Nothing that this method gives for defects in this film has been checked against measurements. Against six measured amorphous oxides with Sn or Mg, HSE06's gaps were on average 31% too narrow, and HISS's and DD-PBE0's 12 and 15% off (root mean squares). What follows is of the same method in oxides of In, Ga and Zn alone. We found no measured barrier or rate that is known to be this defect's, so these values are unchecked. Models of films' anneals and transistors' drift that were built on like calculations have missed their tests against measurements.", "cell": {"atoms": "Sn38 Zn19 O95", "side_Å": 12.23, "film's_density_g/cm³": 6.33}, "site": "cell 4, site 80 (Sn2Zn), an O that was chosen at random, apart from its cell's others", "charges": [{"charge": "+2", "start": {"vacant_O_site_in_the_perfect_film,_which_isn't_the_chosen_one": {"its_metals_(and_how_many_O_each_has)": "Zn at 1.99 Å (4 O), Sn at 2.04 Å (6 O), Sn at 2.05 Å (6 O)", "Bader_charge_e": -1.28, "electron's_potential_energy_over_the_mean_at_O_eV": 0.51}}, "search": "35 relaxations at neighbouring places, 72 NEBs and 62 saddles", "hops": [{"hop": "the vacancy moves", "saddles_on_the_way": 3, "film's_change": {"furthest_move": "O by 2.51 Å", "move_over_0.5_Å": "9 O and 2 Zn", "bonds_broken": "6 Sn–O and 2 Zn–O", "bonds_made": "8 Sn–O and 2 Zn–O"}, "saddle": {"its_unstable_mode_moves_most": "O", "moving_O's_metals": "Zn at 1.95 Å (5 O), Sn at 1.99 Å (6 O), Sn at 2.57 Å (7 O), Sn at 2.59 Å (6 O)", "atoms_within_3.5_Å_of_the_moving_O_xyz": "O 0.00 0.00 0.00; Zn 1.62 0.79 0.75; Sn -1.36 -0.73 -1.26; Sn 0.87 -2.28 0.79; O -1.43 -2.11 0.32; Sn -1.37 2.14 0.49; O -2.56 0.42 0.04; O 1.38 -0.83 2.04; O 0.56 2.53 0.85; O 0.34 -1.68 -2.21; O 2.37 0.90 -1.20; O -0.84 0.58 -2.71; Sn -2.44 -0.77 1.75; O 2.70 -1.61 -0.22; Sn 2.28 -0.92 -2.07; O -1.88 1.64 2.35", "imaginary_wavenumber_cm⁻¹": 216}, "end": {"metals_about_the_emptied_site": "Sn3Zn"}, "end_over_the_start_eV": {"r²SCAN": -0.53, "HSE06": -0.46, "DD-PBE0": -0.46, "HISS": -0.45, "HSE06, relaxed": -0.53}, "barrier_eV": {"r²SCAN": 1.08, "HSE06": 1.35, "DD-PBE0": 1.39, "HISS": 1.84, "HSE06, relaxed": 1.34}, "barrier's_range_across_methods": {"eV": 0.77, "percent_of_their_mean": 55}, "zero-point_change_eV": -0.14, "rates": {"100 °C": {"prefactor_THz": 73000.0, "log10_of_the_rate_per_second": {"r²SCAN": 2.3, "HSE06": -1.4, "DD-PBE0": -1.9, "HISS": -8.0, "HSE06, relaxed": -1.2}, "range_in_decades": 10.3}, "250 °C": {"prefactor_THz": 44000.0, "log10_of_the_rate_per_second": {"r²SCAN": 6.3, "HSE06": 3.6, "DD-PBE0": 3.3, "HISS": -1.1, "HSE06, relaxed": 3.7}, "range_in_decades": 7.4}, "400 °C": {"prefactor_THz": 35000.0, "log10_of_the_rate_per_second": {"r²SCAN": 8.5, "HSE06": 6.4, "DD-PBE0": 6.1, "HISS": 2.7, "HSE06, relaxed": 6.5}, "range_in_decades": 5.7}}, "notes": ["Its prefactor is unusually large, as the modes are much softer at the saddle. The harmonic rate may be too high, or another of its saddles may limit it."]}, {"hop": "the vacancy moves", "saddles_on_the_way": 3, "film's_change": {"furthest_move": "O by 2.22 Å", "move_over_0.5_Å": "8 O, 4 Zn and 1 Sn", "bonds_broken": "6 Sn–O and 5 Zn–O", "bonds_made": "7 Sn–O and 5 Zn–O"}, "saddle": {"its_unstable_mode_moves_most": "O", "moving_O's_metals": "Sn at 1.94 Å (6 O), Zn at 1.97 Å (5 O)", "atoms_within_3.5_Å_of_the_moving_O_xyz": "O 0.00 0.00 0.00; Sn 0.50 -1.84 0.30; Zn -1.72 0.95 -0.08; O 2.16 1.78 0.38; O 1.40 -2.02 -1.71; O -1.39 -2.64 0.24; O -1.23 2.53 1.01; O 2.34 -1.44 1.23; O -2.81 -0.24 1.06; Sn 0.62 3.06 0.39; O -1.82 1.63 -2.04; Sn 2.74 0.43 1.71; O -0.15 -2.24 2.45; O 0.57 2.88 -1.60; O -3.13 -0.25 -1.50", "imaginary_wavenumber_cm⁻¹": 65}, "end": {"metals_about_the_emptied_site": "Sn3"}, "end_over_the_start_eV": {"r²SCAN": 0.67, "HSE06": 0.77, "DD-PBE0": 0.79, "HISS": 1.09, "HSE06, relaxed": 0.78}, "barrier_eV": {"r²SCAN": 1.48, "HSE06": 1.59, "DD-PBE0": 1.61, "HISS": 1.82, "HSE06, relaxed": 1.61}, "barrier's_range_across_methods": {"eV": 0.34, "percent_of_their_mean": 21}, "zero-point_change_eV": -0.07, "rates": {"100 °C": {"prefactor_THz": 61.0, "log10_of_the_rate_per_second": {"r²SCAN": -6.2, "HSE06": -7.7, "DD-PBE0": -8.0, "HISS": -10.7, "HSE06, relaxed": -7.9}, "range_in_decades": 4.5}, "250 °C": {"prefactor_THz": 47.0, "log10_of_the_rate_per_second": {"r²SCAN": -0.6, "HSE06": -1.6, "DD-PBE0": -1.9, "HISS": -3.8, "HSE06, relaxed": -1.8}, "range_in_decades": 3.2}, "400 °C": {"prefactor_THz": 42.0, "log10_of_the_rate_per_second": {"r²SCAN": 2.6, "HSE06": 1.7, "DD-PBE0": 1.5, "HISS": 0.0, "HSE06, relaxed": 1.6}, "range_in_decades": 2.5}}}, {"hop": "the vacancy moves", "saddles_on_the_way": 3, "at_the_highest": "a rearrangement on the way", "film's_change": {"furthest_move": "O by 2.79 Å", "move_over_0.5_Å": "9 O and 4 Zn", "bonds_broken": "8 Sn–O and 6 Zn–O", "bonds_made": "7 Sn–O and 6 Zn–O"}, "saddle": {"its_unstable_mode_moves_most": "O", "moving_O's_metals": "Sn at 1.96 Å (6 O), Sn at 1.96 Å (6 O)", "atoms_within_3.5_Å_of_the_moving_O_xyz": "O 0.00 0.00 0.00; Sn 0.55 -0.59 -1.79; Sn 0.07 0.38 1.92; O -1.27 -1.63 -1.48; O 2.48 -0.09 -0.98; O -1.48 -0.91 2.07; Sn -1.86 -1.96 0.46; O -1.31 1.94 1.55; O 1.51 1.84 1.59; O -0.86 0.53 -2.84; O 1.54 -2.37 -1.20; O 1.59 -0.98 2.55; Sn 2.73 1.61 0.03; O -2.85 1.36 -0.81; Sn -2.75 -0.24 -2.06", "imaginary_wavenumber_cm⁻¹": 131}, "end": {"metals_about_the_emptied_site": "Sn3"}, "end_over_the_start_eV": {"r²SCAN": 0.93, "HSE06": 0.97, "DD-PBE0": 0.98, "HISS": 0.99, "HSE06, relaxed": 0.99}, "barrier_eV": {"r²SCAN": 1.58, "HSE06": 1.67, "DD-PBE0": 1.68, "HISS": 1.78, "HSE06, relaxed": 1.69}, "barrier's_range_across_methods": {"eV": 0.2, "percent_of_their_mean": 12}, "zero-point_change_eV": -0.01, "rates": {"100 °C": {"prefactor_THz": 0.37, "log10_of_the_rate_per_second": {"r²SCAN": -9.8, "HSE06": -11.0, "DD-PBE0": -11.2, "HISS": -12.5, "HSE06, relaxed": -11.3}, "range_in_decades": 2.7}, "250 °C": {"prefactor_THz": 0.36, "log10_of_the_rate_per_second": {"r²SCAN": -3.7, "HSE06": -4.5, "DD-PBE0": -4.7, "HISS": -5.6, "HSE06, relaxed": -4.8}, "range_in_decades": 1.9}, "400 °C": {"prefactor_THz": 0.35, "log10_of_the_rate_per_second": {"r²SCAN": -0.3, "HSE06": -1.0, "DD-PBE0": -1.0, "HISS": -1.8, "HSE06, relaxed": -1.1}, "range_in_decades": 1.5}}}]}, {"charge": "0", "start": {"vacant_O_site_in_the_perfect_film": {"its_metals_(and_how_many_O_each_has)": "Zn at 2.03 Å (4 O), Sn at 2.09 Å (6 O), Sn at 2.12 Å (6 O)", "Bader_charge_e": -1.27, "electron's_potential_energy_over_the_mean_at_O_eV": 0.08}, "trapped_electrons": {"of_the_highest_filled_level": "Sn with 4 O has 26% (and gains 1.01 e)"}}, "search": "14 relaxations at neighbouring places, 8 NEBs and 9 saddles", "ionising": "It can give electrons to the conduction band. In r²SCAN the lowest such way found has its top 0.04 eV over the start. That is only an upper bound, and has no rate, since the band lies well over its true edge at this k-point.", "hops": "None with a converged saddle and its electrons trapped all the way was found within about 3.5 eV, which doesn't show that there is none.", "notes": ["The search went on past any minimum in which its electrons stayed on the same two metals, or in the same lone pair of a Sn, Sb or Ge, and counted that as its own site."]}], "note_on_the_runs": "A run of rough relaxations has up to four, with the time of all and the steps of the longest.", "run_times": ["rough r²SCAN relaxations of a search, in our DFT code, 21 runs (151 atoms): 123 to 2,914 s each on 4 vCPUs (AMD EPYC, AMD EPYC 9755, Intel Xeon).", "rough r²SCAN bands, with their saddles and descents, in our DFT code, 80 runs (151 atoms): 169 to 2,559 s each on 4 vCPUs (AMD EPYC, AMD EPYC 9755, Intel Xeon).", "r²SCAN saddle search and single point, in our DFT code, 5 runs (151 atoms): 199 to 641 s each on 8 vCPUs (AMD EPYC 9755, Intel Xeon).", "single points in HSE06, DD-PBE0, HISS, with the search for lower states, in our DFT code, 6 runs (151 atoms): 34 to 41 s each on one H100.", "HSE06 saddle search and single point, in our DFT code, 3 runs (151 atoms): 25 to 32 s each on one H100.", "r²SCAN relaxation and single point, in our DFT code, 3 runs (151 atoms): 170 to 558 s each on 8 vCPUs (AMD EPYC 9755, Intel Xeon).", "HSE06 relaxation and single point, in our DFT code, 3 runs (151 atoms): 18 to 27 s each on one H100.", "the whole cell's rough r²SCAN force constants, by finite differences, in our DFT code, 5 runs (151 atoms): 121 to 148 s each on one H100.", "single points in r²SCAN, HSE06, DD-PBE0, HISS, with the search for lower states, in our DFT code, 2 runs (151 atoms): 38 to 42 s each on one H100."]}